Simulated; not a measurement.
{"material": "amorphous Ge₃₅Si₈S₅₇", "family": "chalcogenide glasses", "design": {"Ge": 35, "As": 0, "Sb": 0, "Si": 8, "Ga": 0, "chalcogens": {"S": 100}}, "nominal_atomic_percent": {"Ge": 35, "Si": 8, "S": 57.0}, "method": "One small cell of this glass, which a learned potential quenched from the melt. r²SCAN-D3 in the DFT code relaxed the atoms without spin, in a cell whose volume the potential had set, and HSE06 was run on the result. A gap lies between a cell's highest filled and lowest empty levels at Γ. The gap without tail states leaves about four orbitals per hundred atoms out of each band. The formation energy is from the elements' crystals, with no correction. The quench is many orders of magnitude faster than any real melt's, and the glass has no hydrogen or pores, so a deposited film may be denser or lighter. This composition may crystallise or unmix when it is really melted. In tests r²SCAN-D3 lowered the potential's resting cells by 20 to 75 meV/atom, so the potential's structures are approximate.", "check_against_measurements": "None of these values has been checked against measurements.", "atoms_in_the_cell": {"Ge": 28, "S": 45, "Si": 6}, "shows_crystalline_order": false, "formation_energy_ev_per_atom": -0.31, "r2scan_gap_ev": 1.113, "r2scan_gap_without_tail_states_ev": 1.975, "hse06_gap_ev": 1.55, "hse06_gap_without_tail_states_ev": 2.475, "relaxation": {"converged": true, "steps": 8, "energy_change_ev": -1.289, "largest_force_left_ev_per_angstrom": 0.06}, "structure_from_the_learned_potential": {"cubic_cell_side_angstrom": 12.654, "positions_angstrom": {"Ge": [[5.103, 7.355, 11.162], [2.267, 0.165, 0.619], [3.444, 10.241, 7.206], [6.755, 5.644, 1.159], [2.88, 10.367, 0.586], [11.128, 8.31, 7.428], [0.066, 3.225, 2.631], [4.776, 0.339, 9.663], [3.722, 7.7, 7.221], [8.531, 11.879, 6.68], [9.298, 9.834, 0.679], [10.223, 3.393, 8.175], [9.042, 10.14, 9.719], [11.062, 5.169, 5.167], [9.248, 1.722, 2.073], [3.591, 5.36, 11.132], [9.34, 6.487, 11.237], [6.731, 5.644, 7.504], [12.049, 8.174, 3.535], [4.378, 6.137, 5.271], [0.056, 12.068, 2.959], [8.576, 6.88, 2.509], [5.463, 8.758, 2.196], [6.078, 3.235, 1.649], [9.027, 2.913, 11.462], [10.317, 0.242, 9.601], [3.289, 4.706, 8.77], [12.181, 10.388, 6.098]], "S": [[11.403, 5.2, 8.878], [1.438, 10.51, 8.354], [4.606, 10.579, 9.42], [0.064, 12.03, 0.751], [12.159, 1.425, 3.865], [6.385, 10.981, 6.46], [9.489, 3.934, 6.133], [10.007, 7.58, 0.736], [8.154, 12.238, 9.171], [8.32, 3.255, 9.376], [10.656, 1.392, 11.441], [2.039, 9.345, 11.414], [1.65, 5.908, 12.163], [5.058, 0.851, 4.288], [11.234, 10.483, 3.726], [7.723, 3.192, 3.453], [1.183, 8.713, 5.241], [9.902, 4.626, 12.493], [3.919, 0.738, 7.478], [5.112, 10.242, 0.586], [2.125, 11.798, 3.851], [7.651, 9.064, 2.595], [0.287, 2.879, 0.417], [4.674, 4.355, 6.946], [4.781, 6.698, 1.707], [7.357, 1.486, 6.443], [2.455, 0.218, 10.694], [6.913, 5.865, 11.531], [7.865, 9.472, 11.468], [5.468, 7.364, 8.703], [8.282, 12.588, 3.265], [2.074, 4.265, 2.744], [11.134, 10.853, 10.026], [1.897, 8.822, 1.931], [4.502, 9.418, 4.139], [8.897, 8.784, 7.959], [1.589, 3.227, 8.658], [10.416, 7.353, 5.316], [11.226, 1.389, 7.915], [3.788, 3.41, 12.332], [11.051, 4.703, 2.973], [0.538, 4.801, 5.742], [7.498, 1.922, 0.211], [6.594, 6.672, 5.418], [1.902, 6.594, 8.368]], "Si": [[2.433, 9.684, 3.761], [0.587, 4.896, 7.859], [7.112, 1.335, 4.278], [1.996, 4.133, 0.613], [5.56, 0.242, 6.278], [2.587, 10.847, 10.077]]}}, "structure_relaxed_by_dft": {"cubic_cell_side_angstrom": 12.654, "positions_angstrom": {"Ge": [[5.306, 7.587, 11.113], [2.149, 0.082, 0.551], [3.521, 10.34, 7.196], [6.797, 5.674, 1.194], [2.696, 10.292, 0.484], [11.27, 8.506, 7.46], [0.115, 3.077, 2.632], [4.649, 0.261, 9.943], [3.776, 7.764, 7.184], [8.622, 11.529, 6.637], [9.072, 9.864, 0.618], [10.362, 3.36, 8.182], [8.982, 10.17, 9.656], [11.283, 5.131, 5.251], [9.065, 1.889, 1.95], [3.738, 5.495, 11.383], [9.272, 6.566, 11.176], [6.807, 5.682, 7.406], [12.032, 8.173, 3.539], [4.29, 6.083, 5.285], [12.577, 12.012, 2.895], [8.663, 6.872, 2.506], [5.393, 8.828, 2.176], [5.914, 3.311, 1.619], [8.987, 2.958, 11.463], [10.333, 0.246, 9.728], [3.485, 4.753, 8.95], [12.161, 10.564, 6.022]], "S": [[11.476, 5.204, 8.83], [1.373, 10.528, 8.195], [4.47, 10.533, 9.463], [12.542, 11.926, 0.728], [11.949, 1.357, 3.819], [6.368, 11.009, 6.53], [9.762, 3.709, 6.064], [9.917, 7.635, 0.588], [8.249, 12.273, 9.041], [8.428, 3.265, 9.312], [10.319, 1.151, 11.714], [1.915, 9.135, 11.34], [1.645, 5.79, 12.245], [5.044, 0.988, 4.438], [11.102, 10.49, 3.729], [7.75, 3.287, 3.44], [1.128, 8.782, 5.197], [9.986, 4.645, 12.398], [4.157, 0.964, 7.728], [4.977, 10.314, 0.613], [2.032, 11.826, 3.703], [7.598, 9.056, 2.547], [0.227, 2.777, 0.428], [4.699, 4.374, 7.057], [4.828, 6.737, 1.671], [7.574, 1.436, 6.365], [2.192, 0.043, 10.719], [6.977, 5.9, 11.529], [7.716, 9.497, 11.292], [5.505, 7.363, 8.683], [8.159, 0.025, 3.057], [2.202, 3.895, 2.766], [11.115, 10.819, 10.031], [1.877, 8.735, 1.928], [4.456, 9.44, 4.172], [8.885, 9.037, 7.762], [1.753, 3.259, 8.799], [10.639, 7.313, 5.422], [11.43, 1.362, 8.16], [3.815, 3.358, 12.3], [11.298, 4.77, 3.034], [0.728, 4.698, 5.839], [7.243, 2.122, 0.035], [6.533, 6.668, 5.344], [2.001, 6.574, 8.541]], "Si": [[2.401, 9.725, 3.714], [0.75, 4.888, 7.959], [7.124, 1.413, 4.243], [1.994, 3.975, 0.619], [5.67, 0.362, 6.403], [2.38, 10.675, 10.001]]}}, "run_times": ["a learned potential's quench at 0.5 K/ps in LAMMPS, 4 melts to a run, 4 runs (400 atoms): 4,792 to 6,111 s each on 4 vCPUs (Intel Xeon).", "a learned potential's quench of 6 small cells in LAMMPS (79 atoms): 277 s on 4 vCPUs (AMD EPYC).", "r²SCAN-D3 relaxation, 6 runs (79 to 81 atoms): 75 to 143 s each on 16 vCPUs (AMD EPYC, Intel Xeon).", "r²SCAN-D3 single point, 6 runs (79 to 81 atoms): 8 to 13 s each on 16 vCPUs (AMD EPYC, Intel Xeon).", "HSE06 single point, 6 runs (79 to 81 atoms): 15 to 44 s each on 16 vCPUs (AMD EPYC, Intel Xeon)."]}